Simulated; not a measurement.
{"formula": "SrLaBi2S6", "space_group": "P2_1/c", "property": "band gap", "method": {"name": "HSE06, without phonons or spin–orbit coupling, but for the values that name the coupling", "program": "dft", "known_error": "In our tests on 56 compounds of Tl, Pb or Bi, HSE06 without spin–orbit coupling missed the measured gap by 0.5 eV on average, and was usually too wide."}, "notes": ["HSE06's band edges were sought on its k-mesh, at points where the ground state's bands lie at or near their edges, and where its own levels pointed to a narrower gap. So a place that symmetry doesn't fix is usually taken from those bands, and is only rough.", "The change that spin–orbit coupling makes to the gap is from HSE06 made self-consistent with it.", "HSE06's band edges weren't searched for again with the coupling, so its gap with that may really be narrower.", "In our tests on 16 gaps under 4 eV, HSE06 with the coupling was 0.2 eV narrower than measured on average, and it can be 1 eV narrower in an ionic crystal.", "Coordinates of k are in the reciprocal axes of the conventional cell."], "caution": "The crystal's structure or ground state is in some doubt; see the notes after the results.", "structure": {"cell": {"a": 4.177, "b": 14.772, "c": 16.105, "beta": 92.93}, "sites": [["Sr", "4e", 0.2079, 0.2216, 0.328], ["La", "4e", 0.1857, 0.1254, 0.5914], ["Bi", "4e", 0.2531, 0.6284, 0.4704], ["Bi", "4e", 0.2805, 0.5158, 0.7009], ["S", "4e", 0.1561, 0.5428, 0.2008], ["S", "4e", 0.1864, 0.085, 0.9102], ["S", "4e", 0.2342, 0.1749, 0.1331], ["S", "4e", 0.2866, 0.7093, 0.0288], ["S", "4e", 0.2997, 0.6717, 0.7779], ["S", "4e", 0.3431, 0.0118, 0.4473]], "relaxed_in": "r²SCAN+rVV10", "starting_structure": "a guess, made by putting other elements into another crystal's structure, and relaxing or resizing it with learned potentials"}, "values": {"band_gap_eV": 1.34, "gap_type": "indirect", "valence_top_at": "near k = (0.5, 0.39, 0)", "conduction_bottom_at": "zone-boundary point k = (0, 0, 0.5)", "least_direct_gap_eV": 1.91, "least_direct_gap_at": "near k = (0, 0, 0.44)", "band_gap_with_spin_orbit_eV": 1.04, "least_direct_gap_with_spin_orbit_eV": 1.57}, "ground_state": {"method": "r²SCAN+rVV10", "program": "dft", "energy_above_hull_meV_per_atom": 0, "band_gap_eV": 0.93, "band_gap_with_spin_orbit_eV": 0.65, "magnetic_order": "none"}, "notes_on_the_results": {"notes": ["The remaining notes are on the crystal's structure and ground state.", "The ground state's band edges weren't searched for again with spin–orbit coupling, so its gap with that may be too wide."]}, "run_times": {"this_property": ["HSE06 single point with band energies, 2 runs (40 atoms): 27 s (4 k-points, bands at 3 k-points) and 51 s (6 k-points, bands at 9 k-points) on 32 vCPUs (AMD EPYC).", "HSE06+SOC single point with band energies (40 atoms, 4 k-points, bands at 3 k-points): 3.2 min on 32 vCPUs (AMD EPYC).", "Together these used 2.4 vCPU-hours."]}}